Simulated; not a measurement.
{"reaction": "BBr3 + Al(CH3)2Cl → BBr2Cl + Al(CH3)2Br", "what": "Exchange of ligands in the gas: Br on B changes places with Cl on the Al of Al(CH3)2Cl.", "about": "One reaction of two uncharged molecules in the gas. The first is a precursor for atomic layer or chemical vapour deposition, a fragment of one or the product of its earlier exchanges, and the other a co-reactant, etchant, by-product or radical that it may meet. Such reactions run where doses overlap, and are only analogues of those on a surface. The reaction was listed by rule, so the same pair may react faster in another way, and its molecules may never have been made. Each is taken as a monomer, though some, such as BH3 and many of Al's, dimerise. Formulas show which atoms are joined, and no multiple bonds.", "method": {"program": "PySCF 2.15.1, in Gaussian basis sets with density fitting. Elements beyond Kr have scalar-relativistic core potentials, and lighter ones no relativity.", "search": "The learned potential OrbMol-v2 searched each molecule's shapes, conformers and spins. It sought the path from random guesses with the bonds half made, and by drawing the free molecules together, and followed each saddle down on both sides. Isomers of one complex are taken to interconvert freely.", "structures": "The lowest few forms of each molecule and the lowest path's saddles were relaxed in ωB97X-D3(BJ), in def2-TZVP with def2-SVP on C and H. So were that path's intermediates, and the reactants' complex and the deepest one where the potential binds them by over 34 kJ/mol, in one whole spin. That functional also gave the harmonic vibrations (by finite differences), the dipoles, the Mayer bond orders and the Hirshfeld charges, whose free atoms are spherical, spin-restricted Hartree–Fock ones.", "energies": "Single points on those structures in def2-TZVPD, with no counterpoise correction. ωB97M-V is the main method, and each molecule has the spin that is lowest in it. Open shells are unrestricted, and so is a singlet saddle, pair's complex or molecule with a partly filled d shell, where ωB97X-D3(BJ) finds that lower. Those states were tested for stability only in that functional, from which the others start. The d⁰ molecules of Cr, Ru and Os were tested too, unless a doubt says otherwise, but are taken as open shells only where all four functionals prefer that by 8 kJ/mol or more, since exact exchange favours it. Other singlet molecules are restricted and untested. r²SCAN has no exact exchange, and usually puts barriers too low. Spin–orbit coupling is left out, but for the levels of free O, OH and halogen atoms, which are from separate first-order PBE0 runs in our DFT code.", "CCSD(T)": "On restricted Hartree–Fock orbitals with a frozen core, in def2-TZVPP, plus MP2's change on going to def2-QZVPP. It isn't extrapolated to a complete basis. Transition metals' outer s and p shells, and the d shells of Ga to Br and In to I, are correlated in these valence bases with no counterpoise correction, which overbinds their saddles and complexes (by up to 26 kJ/mol, or 39%, in a few tests in MP2).", "thermal_terms": "Ideal gases at 1 bar, of rigid rotors with unscaled harmonic vibrations, each in one conformer. The entropy of modes under about 100 cm⁻¹ is damped by Grimme's formula. All the methods share these terms.", "rates": "Transition-state theory from the free reactants over each saddle, with Eckart's tunnelling. That is in series with their meeting, as hard spheres 5 Å across, and with the products' parting, by detailed balance with such a meeting (or for a single product, with its falling apart at kT/h). They're forward rates, in the limit of high pressure, with any complex in a steady state. An error of 10 kJ/mol changes one eightfold at 300 °C. The shared entropies' error can be tenfold too, and isn't in the spread."}, "known_errors": ["Against measurements on small molecules, ωB97M-V missed three of our five marks. Its reaction enthalpies are off by 7 kJ/mol on average (8%) in 27 cases with no transition metal, which passed, and by 20 (24%) in 14 with one, which missed. Its 16 rates of abstraction are off threefold on average, which passed. Its 12 other rates are off twentyfold, and their changes between like cases by 106%, which missed. The worst are its only two of transition metals: Ti(NMe2)4 with NH3 is ten million times too slow, for no known reason, and Fe(CO)4 with H2, which changes spin, 20,000 times too fast. Its 20 activation energies are off by 7 kJ/mol (42%), which missed. In that order CCSD(T), which lacks that Ti case, is off by 6%, 16%, elevenfold, eightfold and 21%. Four more cases have no calculated rate. Nearly all the rates are of silanes and germanes, and none is of Mo, W, Ru, Rh or Ir, nor of an exchange between centres, a silylation, an addition to an oxo or a transfer of O.", "In 47 random cases with a rate, most of them small, a separate search from other random starts gave one over ten times higher in 1 (2%), by 300,000 times, and over ten times lower in 2.", "DFT refines only the potential's lowest saddle for a stage, unless that fails. "], "molecules": {"BBr3": {"spin": "singlet", "reacting_bonds": ["B–Br 1.89 Å, order 1.38"], "charges_e": ["B +0.09"], "dipole_D": 0.0, "symmetry_number": 6}, "Al(CH3)2Cl": {"spin": "singlet", "reacting_bonds": ["Al–Cl 2.11 Å, order 1.14"], "charges_e": ["Al +0.58"], "dipole_D": 2.18, "symmetry_number": 2}, "BBr2Cl": {"spin": "singlet", "reacting_bonds": ["B–Cl 1.73 Å, order 1.36"], "charges_e": ["B +0.11"], "dipole_D": 0.04, "symmetry_number": 2}, "Al(CH3)2Br": {"spin": "singlet", "reacting_bonds": ["Al–Br 2.27 Å, order 1.12"], "charges_e": ["Al +0.55"], "dipole_D": 2.3, "symmetry_number": 2}}, "reaction_enthalpy_at_298_K_kJ_mol": {"ωB97M-V": -10.7, "PW6B95-D3(BJ)": -10.1, "PBE0-D3(BJ)": -10.7, "r²SCAN-D4": -9.8, "CCSD(T)": -8.0, "range": "2.7 kJ/mol, 27% of their mean size", "signs": "agree"}, "of_which_zero_point_kJ_mol": 0.7, "reaction_entropy_at_298_K_J_mol_K": 8.2, "ωB97M-V_reaction_free_energy_at_1_bar_kJ_mol": {"100 °C": -13.8, "200 °C": -14.6, "300 °C": -15.5, "400 °C": -16.3}, "paths": [{"whole_spin": "singlet", "tries": 192, "path": "The lowest found. A lower one may exist.", "stages": [{"saddle_between": "the reactants' complex and an intermediate with both the old and the new bonds, by descents in DFT", "imaginary_mode_cm-1": "131i", "enthalpy_over_the_free_reactants_at_298_K_kJ_mol": {"ωB97M-V": -21.8, "PW6B95-D3(BJ)": -22.4, "PBE0-D3(BJ)": -24.3, "r²SCAN-D4": -19.3, "CCSD(T)": -19.0, "range": "5.3 kJ/mol, 25% of their mean size", "signs": "agree"}, "of_which_zero_point_kJ_mol": 2.0, "entropy_at_298_K_J_mol_K": -172.3, "parting": ["B–Br 1.97 Å, order 1.08", "Al–Cl 2.17 Å, order 0.91"], "forming": ["B–Cl 2.66 Å, order 0.24", "Al–Br 2.66 Å, order 0.35"], "charge_on_the_first_reactants_atoms_e": 0.12, "structure_Å": "Br 0.00 0.00 0.00; B 1.31 -0.83 -1.08; Br 1.87 -2.61 -0.79; Br 2.56 0.35 -2.05; Al 0.75 0.57 -3.98; C -0.18 2.19 -3.46; H -0.51 2.16 -2.41; H -1.08 2.34 -4.09; H 0.45 3.09 -3.59; C 1.88 0.32 -5.54; H 2.45 -0.62 -5.48; H 2.59 1.15 -5.66; H 1.27 0.28 -6.46; Cl -0.18 -1.25 -3.23"}, {"saddle_between": "an intermediate with both the old and the new bonds and the products' complex, by descents in DFT", "imaginary_mode_cm-1": "108i", "enthalpy_over_the_free_reactants_at_298_K_kJ_mol": {"ωB97M-V": -29.8, "PW6B95-D3(BJ)": -30.5, "PBE0-D3(BJ)": -32.7, "r²SCAN-D4": -26.9, "CCSD(T)": -24.6, "range": "8.1 kJ/mol, 28% of their mean size", "signs": "agree"}, "of_which_zero_point_kJ_mol": 2.6, "entropy_at_298_K_J_mol_K": -174.4, "parting": ["B–Br 2.78 Å, order 0.24", "Al–Cl 2.53 Å, order 0.34"], "forming": ["B–Cl 1.81 Å, order 1.07", "Al–Br 2.33 Å, order 0.89"], "charge_on_the_first_reactants_atoms_e": -0.11, "structure_Å": "Br 0.00 0.00 0.00; B 1.75 -0.70 -0.14; Br 2.12 -2.25 -1.16; Br 2.82 1.20 -1.87; Al 3.56 1.96 0.20; C 2.32 3.14 1.11; H 2.54 3.21 2.18; H 1.28 2.80 0.99; H 2.38 4.16 0.68; C 5.48 1.86 0.45; H 5.76 1.86 1.52; H 5.98 2.73 -0.02; H 5.91 0.95 -0.01; Cl 2.92 -0.29 1.18"}], "lowest_complexes_found": [{"what": "the products' complex", "enthalpy_over_the_free_reactants_at_298_K_kJ_mol": {"ωB97M-V": -43.2, "PW6B95-D3(BJ)": -44.3, "PBE0-D3(BJ)": -51.2, "r²SCAN-D4": -39.2, "range": "12.0 kJ/mol, 27% of their mean size", "signs": "agree"}, "entropy_at_298_K_J_mol_K": -176.3, "parting": ["B–Br 2.11 Å, order 0.84", "Al–Cl 3.98 Å, order 0.00"], "forming": ["B–Cl 1.78 Å, order 1.29", "Al–Br 2.47 Å, order 0.59"], "other_bonds_between_the_two": ["Br–Al 2.47 Å, order 0.59"], "charge_on_the_first_reactants_atoms_e": 0.01}, {"what": "an intermediate with both the old and the new bonds", "enthalpy_over_the_free_reactants_at_298_K_kJ_mol": {"ωB97M-V": -39.4, "PW6B95-D3(BJ)": -39.2, "PBE0-D3(BJ)": -45.7, "r²SCAN-D4": -34.4, "range": "11.3 kJ/mol, 28% of their mean size", "signs": "agree"}, "entropy_at_298_K_J_mol_K": -171.5, "parting": ["B–Br 2.11 Å, order 0.83", "Al–Cl 2.33 Å, order 0.58"], "forming": ["B–Cl 1.93 Å, order 0.85", "Al–Br 2.46 Å, order 0.60"], "charge_on_the_first_reactants_atoms_e": -0.13}]}], "rates": {"°C": [100, 200, 300, 400], "log10_rate_constant_cm3_per_molecule_and_s": {"ωB97M-V": [-12.5, -13.0, -13.4, -13.6], "PW6B95-D3(BJ)": [-12.4, -13.0, -13.3, -13.5], "PBE0-D3(BJ)": [-12.1, -12.7, -13.1, -13.4], "r²SCAN-D4": [-12.8, -13.3, -13.6, -13.8], "CCSD(T)": [-12.9, -13.4, -13.7, -13.8], "range": [0.8, 0.7, 0.6, 0.4]}, "ωB97M-V_log10_chance_per_collision": [-2.9, -3.5, -3.9, -4.1], "ωB97M-V_limited_at_300_°C_by": "a saddle", "ωB97M-V_tunnelling_factor_at_the_highest_saddle": [1.0, 1.0, 1.0, 1.0]}, "doubts": ["Some of these results are doubtful; see the notes after them."], "notes_on_the_results": {"doubts": ["Its highest saddle lies below the free reactants in electronic energy, where transition-state theory overstates the rate. No barrier was sought on the way into the complex before it."]}, "run_times": ["search over shapes, conformers and spins, with the learned potential OrbMol-v2, 4 runs (4 to 10 atoms): 12 to 28 s each on 4 vCPUs (AMD EPYC, Intel Xeon).", "ωB97X-D3(BJ) relaxations and vibrations, and single points in four functionals, in PySCF, 2 runs (4 atoms): 113 to 130 s each on 8 vCPUs (AMD EPYC).", "ωB97X-D3(BJ) relaxations and vibrations, and single points in four functionals, in PySCF, 2 runs (10 atoms): 141 to 243 s each on 4 vCPUs (AMD EPYC).", "search for a reaction's path, with the learned potential OrbMol-v2, 2 runs (14 atoms): 235 to 465 s each on 16 vCPUs (AMD EPYC).", "ωB97X-D3(BJ) saddle search and vibrations, and single points in four functionals, in PySCF, 2 runs (14 atoms): 2,090 to 2,122 s each on 16 vCPUs (Intel Xeon).", "ωB97X-D3(BJ) relaxation of a complex, its vibrations, and single points in four functionals, in PySCF, 2 runs (14 atoms): 830 to 957 s each on 16 vCPUs (AMD EPYC).", "CCSD(T) in a triple-zeta basis, and MP2 in that and a quadruple-zeta one, in PySCF, 2 runs (14 atoms): 3,059 to 4,031 s each on 32 vCPUs (AMD EPYC).", "CCSD(T) in a triple-zeta basis, and MP2 in that and a quadruple-zeta one, in PySCF, 4 runs (4 to 10 atoms): 167 to 348 s each on 8 vCPUs (AMD EPYC)."]}